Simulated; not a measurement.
{"material": "Pa-3 SrN₂O₆(100) on Pnma GeS(001)", "family": "junctions of semiconductors and insulators", "design": {"substrate": "GeS", "film": "SrN2O6", "fit": 1}, "method": "One abrupt interface between two stoichiometric slabs in vacuum, at 0 K, with the film strained to the substrate. Indices are on the axes of each space group's standard setting. Each crystal was relaxed beforehand in r²SCAN+rVV10 in VASP. The learned potential PET-MAD ranked its faces and endings, and with D3 chose the arrangement, and but for magnetic metals and some other magnets set the film's thinning and inner displacements and each slab's far face, which DFT holds as they are. r²SCAN+rVV10 in our DFT code (PAW, 480 eV, dipole correction) relaxed up to 6 Å on each side of the interface, and the same atoms of each slab alone, for up to three pairs of endings. The values are those of the pair with the highest work of separation less the cost of its two cuts, which is the potential's less what the bare slabs gain in DFT. Band edges are those of the unstrained bulk crystals in HSE06, plus any spin–orbit shift from r²SCAN in VASP, lined up by the atoms' potentials in each slab's middle, and followed to the interface along any field there.", "check_against_measurements": {"summary": "The valence offsets were compared with published measurements on 103 pairs, whatever face was measured, and the conduction offsets on 40, many of them derived from measured gaps. They were 0.91 and 0.93 eV off (root mean square). Half of the valence offsets were within 0.38 eV, but 19 missed by over 1 eV, and the worst by 3.9 eV. Sorted afterwards, those with a face that is said to be made neutral by a partly filled plane, or with a warning of a field, did no better than predicting no change, and those with a gap of over 6 eV were about 1.2 eV off. The work and the dipole are unchecked. About a fifth of the library was added after this comparison: most of its magnets, ordered alloys and semimetals, every crystal of over 24 atoms, and those with Pr, Nd or a noble gas.", "properties": {"valence offset": {"bar": "missed, with a mean error in a change of 0.92 eV, against a bar of 0.35 and 1.76 for predicting no change", "least_change_taken_as_resolved": "0.95 eV"}, "conduction offset": {"bar": "missed, with a mean error in a change of 0.70 eV, against a bar of 0.35 and 1.42 for predicting no change", "least_change_taken_as_resolved": "0.95 eV"}}}, "warnings": ["Only those faces of SrN₂O₆ that have small cells were tried, so it may have one of lower energy.", "Nothing tests how far the two crystals would react in time, or whether this interface could be grown. Other faces, endings or oxygen contents can give very different values."], "caution": "Some of these results are doubtful; see the notes after them.", "substrate": {"formula": "GeS", "space_group": "Pnma", "lattice_lengths_A": [10.519, 3.602, 4.409], "face": "(001)", "cells_in_the_ending": 1, "outer_planes_before_relaxing": "Ge, S₂ at 1.6 Å, Ge at 2.2 Å", "on_the_relaxed_bare_face": "each element's outermost atom lies at a depth of 0.0 Å for Ge and 1.2 Å for S", "hse06_gap_eV": 1.69, "r2scan_rvv10_gap_without_spin_orbit_coupling_eV": 1.3, "spin_orbit_coupling_included": true, "bare_ionisation_energy_eV": 5.12, "bare_electron_affinity_eV": 3.43}, "film": {"formula": "SrN2O6", "space_group": "Pa-3", "lattice_lengths_A": [7.684, 7.684, 7.684], "face": "(100)", "cells_in_the_ending": 1, "outer_planes_before_relaxing": "O₄, N₂ at 0.5 Å, Sr₂O₂ at 1.7 Å, O₂ at 1.9 Å", "on_the_relaxed_bare_face": "each element's outermost atom lies at a depth of 0.0 Å for O, 0.6 Å for N and 2.0 Å for Sr", "note": "The lattice lengths are the unstrained crystal's, and the bare levels the strained film's.", "hse06_gap_eV": 5.78, "r2scan_rvv10_gap_without_spin_orbit_coupling_eV": 4.31, "spin_orbit_coupling_included": true, "bare_ionisation_energy_eV": 9.67, "bare_electron_affinity_eV": 3.89}, "fit": "2 cells of SrN₂O₆(100) on 3 of GeS(001), with [01-1] along [100], in 113.7 Å² and 300 atoms; the film is strained by −0.6% and −3.2% in the plane and +3.5% along its normal", "values": {"valence_offset_eV": -4.12, "conduction_offset_eV": -0.02, "work_of_separation_J_per_m2": 0.19, "shortest_distance_across_A": 2.92, "interface_dipole_eV": 0.43, "alignment": "between types I and II, as the two conduction edges are nearly level"}, "standard_errors": {}, "definitions": {"valence_offset_eV": "The film's valence edge less the substrate's.", "conduction_offset_eV": "The film's conduction edge less the substrate's.", "work_of_separation_J_per_m2": "The energy to part the interface into two relaxed slabs, with the film still strained.", "shortest_distance_across_A": "The shortest distance between an atom of the substrate and one of the film.", "interface_dipole_eV": "How far joining raises the film's levels against the substrate's, from where a common vacuum level puts them."}, "search": ["the learned potential PET-MAD, with D3's dispersion, relaxed 32 placings, and has a work of separation of 0.24 J/m² for this one", "GeS ends, before relaxing and in one cell of its face, in Ge, S₂ at 1.6 Å, Ge at 2.2 Å", "SrN₂O₆ ends, before relaxing and in one cell of its face, in O₄, N₂ at 0.5 Å, Sr₂O₂ at 1.7 Å, O₂ at 1.9 Å"], "other_endings": [], "bonding": "shortest distance across 2.92 Å (O–Ge, the film's atom first); contacts within 1.17 times their covalent radii and 0.7 Å of both atoms' shortest: none", "structure": {"cell_A": [[0.0, 10.519, 0.0], [-10.806, 0.0, 0.0], [0.0, 0.0, 57.6]], "symbols": "Ge S S Ge Ge S S Ge Ge S S Ge Ge S S Ge Ge S S Ge Ge S S Ge Ge S S Ge Ge S S Ge Ge S S Ge Ge S S Ge Ge S S Ge Ge S S Ge Ge S S Ge Ge S S Ge Ge S S Ge Ge S S Ge Ge S S Ge Ge S S Ge Ge S S Ge Ge S S Ge Ge S S Ge Ge S S Ge Ge S S Ge Ge S S Ge Ge S S Ge Ge S S Ge Ge S S Ge Ge S S Ge Ge S S Ge Ge S S Ge O O O O N N O O Sr Sr O O N N O O O O O O O O N N O O Sr Sr O O N N O O O O O O O O N N O O Sr Sr O O N N O O O O O O O O N N O O Sr Sr O O N N O O O O O O O O N N O O Sr Sr O O N N O O O O O O O O N N O O Sr Sr O O N N O O O O O O O O N N O O Sr Sr O O N N O O O O O O O O N N O O Sr Sr O O N N O O O O O O O O N N O O Sr Sr O O N N O O O O O O O O N N O O Sr Sr O O N N O O O O", "substrate_atoms": 120, "positions_from_the_learned_potential_A": [[-4.5, 0.47, 6.94], [-6.3, 1.48, 8.21], [-4.5, 8.92, 8.22], [-6.31, 3.92, 8.69], [-6.3, 9.25, 9.82], [-4.5, 3.63, 10.27], [-6.3, 6.89, 10.4], [-4.5, 1.26, 11.0], [-4.5, 6.58, 11.99], [-6.3, 1.61, 12.59], [-4.5, 8.92, 12.7], [-6.3, 3.96, 13.25], [-6.3, 9.22, 14.29], [-4.5, 3.66, 14.84], [-6.3, 6.85, 14.9], [-4.5, 1.3, 15.45], [-4.5, 6.56, 16.5], [-6.3, 1.59, 17.05], [-4.5, 8.92, 17.11], [-6.3, 3.96, 17.66], [-6.3, 9.22, 18.7], [-4.5, 3.66, 19.25], [-6.3, 6.85, 19.31], [-4.5, 1.3, 19.86], [-4.5, 6.56, 20.91], [-6.3, 1.59, 21.46], [-4.5, 8.92, 21.52], [-6.3, 3.96, 22.06], [-6.3, 9.22, 23.11], [-4.5, 3.65, 23.65], [-6.3, 6.87, 23.74], [-4.51, 1.3, 24.39], [-4.5, 6.55, 25.34], [-6.3, 1.64, 25.96], [-4.52, 8.89, 26.06], [-6.31, 4.04, 26.5], [-6.32, 9.13, 27.7], [-4.51, 3.72, 28.09], [-6.32, 6.71, 28.1], [-4.47, 5.78, 29.33], [-0.89, 0.47, 6.94], [-2.69, 1.48, 8.21], [-0.9, 8.92, 8.22], [-2.7, 3.92, 8.69], [-2.7, 9.25, 9.82], [-0.9, 3.63, 10.27], [-2.7, 6.89, 10.4], [-0.89, 1.26, 11.0], [-0.9, 6.58, 11.99], [-2.69, 1.61, 12.59], [-0.9, 8.92, 12.7], [-2.7, 3.96, 13.25], [-2.7, 9.22, 14.29], [-0.9, 3.66, 14.84], [-2.7, 6.85, 14.9], [-0.9, 1.3, 15.45], [-0.9, 6.56, 16.5], [-2.7, 1.59, 17.05], [-0.9, 8.92, 17.11], [-2.7, 3.96, 17.66], [-2.7, 9.22, 18.7], [-0.9, 3.66, 19.25], [-2.7, 6.85, 19.31], [-0.9, 1.3, 19.86], [-0.9, 6.56, 20.91], [-2.7, 1.59, 21.46], [-0.9, 8.92, 21.52], [-2.7, 3.96, 22.06], [-2.7, 9.22, 23.11], [-0.91, 3.67, 23.65], [-2.7, 6.88, 23.74], [-0.9, 1.31, 24.39], [-0.9, 6.55, 25.36], [-2.7, 1.64, 25.97], [-0.92, 8.91, 26.05], [-2.69, 4.03, 26.51], [-2.71, 9.17, 27.66], [-0.9, 3.72, 28.09], [-2.68, 6.75, 28.04], [-0.88, 5.79, 29.36], [-8.1, 0.47, 6.94], [-9.9, 1.48, 8.21], [-8.1, 8.92, 8.22], [-9.91, 3.92, 8.69], [-9.9, 9.25, 9.82], [-8.11, 3.63, 10.27], [-9.9, 6.89, 10.4], [-8.1, 1.26, 11.0], [-8.1, 6.58, 11.99], [-9.9, 1.61, 12.59], [-8.1, 8.92, 12.7], [-9.91, 3.96, 13.25], [-9.91, 9.22, 14.29], [-8.1, 3.66, 14.84], [-9.91, 6.85, 14.9], [-8.1, 1.3, 15.45], [-8.1, 6.56, 16.5], [-9.91, 1.59, 17.05], [-8.1, 8.92, 17.11], [-9.91, 3.96, 17.66], [-9.91, 9.22, 18.7], [-8.1, 3.66, 19.25], [-9.91, 6.85, 19.31], [-8.1, 1.3, 19.86], [-8.1, 6.56, 20.91], [-9.91, 1.59, 21.46], [-8.1, 8.92, 21.52], [-9.91, 3.96, 22.06], [-9.91, 9.22, 23.11], [-8.11, 3.65, 23.65], [-9.91, 6.88, 23.75], [-8.1, 1.3, 24.38], [-8.1, 6.54, 25.35], [-9.9, 1.62, 25.96], [-8.1, 8.88, 26.07], [-9.9, 4.01, 26.5], [-9.92, 9.15, 27.68], [-8.1, 3.68, 28.06], [-9.92, 6.74, 27.99], [-8.16, 5.77, 29.36], [-3.8, 8.9, 50.66], [-0.86, 6.32, 50.48], [-3.39, 0.51, 50.46], [-2.99, 5.98, 50.2], [-1.92, 6.53, 49.89], [-3.84, 9.96, 50.04], [-1.91, 7.34, 48.89], [-4.38, 9.95, 48.86], [-10.02, 7.28, 48.63], [-4.55, 7.37, 48.61], [-7.32, 7.83, 48.65], [-5.18, 4.72, 48.59], [-7.3, 8.41, 47.53], [-5.73, 4.7, 47.46], [-5.93, 3.61, 46.89], [-6.22, 8.64, 46.96], [-6.07, 5.76, 46.91], [-8.37, 8.73, 46.97], [-5.68, 0.8, 46.52], [-3.3, 8.39, 46.45], [-3.26, 6.22, 46.47], [-3.53, 0.76, 46.41], [-2.95, 7.31, 45.93], [-4.64, 0.46, 45.94], [-2.27, 7.31, 44.87], [-4.71, 10.31, 44.88], [-7.31, 4.7, 44.7], [-7.31, 9.96, 44.7], [-6.94, 7.35, 44.52], [-4.5, 4.34, 44.51], [-6.27, 7.32, 43.44], [-4.63, 3.68, 43.45], [-5.85, 8.39, 42.94], [-5.77, 3.49, 42.96], [-3.63, 3.2, 42.88], [-6.02, 6.23, 42.89], [-3.32, 8.85, 42.53], [-0.92, 5.83, 42.54], [-3.14, 0.49, 42.46], [-3.08, 6.12, 42.46], [-1.94, 6.31, 41.97], [-3.56, 9.94, 41.97], [-1.81, 6.97, 40.9], [-4.23, 9.98, 40.89], [-10.01, 7.32, 40.72], [-4.6, 7.33, 40.72], [-7.41, 7.69, 40.53], [-4.97, 4.68, 40.54], [-7.28, 8.35, 39.47], [-5.64, 4.7, 39.47], [-6.07, 3.64, 38.97], [-6.13, 8.53, 38.98], [-5.89, 5.8, 38.91], [-8.28, 8.83, 38.9], [-5.59, 0.93, 38.56], [-3.18, 8.44, 38.55], [-3.37, 6.28, 38.49], [-3.43, 0.64, 38.49], [-2.95, 7.34, 37.99], [-4.57, 0.46, 37.99], [-2.27, 7.31, 36.92], [-4.71, 10.31, 36.93], [-7.31, 4.7, 36.74], [-7.31, 9.96, 36.74], [-7.0, 7.28, 36.56], [-4.56, 4.3, 36.54], [-6.25, 7.31, 35.56], [-4.61, 3.65, 35.47], [-5.88, 8.42, 35.11], [-5.71, 3.34, 34.97], [-3.55, 3.32, 34.9], [-5.88, 6.25, 35.01], [-3.14, 8.91, 34.54], [-0.75, 5.97, 34.37], [-3.31, 0.54, 34.56], [-2.9, 6.01, 34.43], [-1.83, 6.3, 33.85], [-3.49, 9.97, 33.99], [-1.85, 6.94, 32.76], [-4.06, 9.93, 32.86], [-9.9, 7.45, 32.8], [-4.66, 7.36, 32.97], [-7.32, 8.25, 32.63], [-4.73, 4.7, 32.61], [-7.14, 8.38, 31.39], [-5.87, 4.69, 32.05], [-6.34, 3.63, 31.61], [-5.98, 8.5, 30.95], [-6.48, 5.77, 31.94], [-8.14, 8.36, 30.63], [-9.2, 3.64, 50.66], [-6.26, 1.06, 50.48], [-8.79, 5.77, 50.46], [-8.39, 0.72, 50.2], [-7.32, 1.27, 49.89], [-9.25, 4.7, 50.04], [-7.31, 2.08, 48.89], [-9.79, 4.69, 48.86], [-4.62, 2.02, 48.63], [-9.96, 2.11, 48.61], [-1.92, 2.57, 48.65], [-10.58, 9.98, 48.59], [-1.9, 3.15, 47.53], [-0.33, 9.95, 47.46], [-0.53, 8.87, 46.89], [-0.81, 3.38, 46.96], [-0.66, 0.5, 46.91], [-2.97, 3.47, 46.97], [-0.28, 6.06, 46.52], [-8.71, 3.13, 46.45], [-8.66, 0.96, 46.47], [-8.93, 6.02, 46.41], [-8.35, 2.05, 45.93], [-10.04, 5.72, 45.94], [-7.68, 2.05, 44.87], [-10.11, 5.05, 44.88], [-1.9, 9.96, 44.7], [-1.91, 4.7, 44.7], [-1.54, 2.09, 44.52], [-9.91, 9.6, 44.51], [-0.87, 2.06, 43.44], [-10.04, 8.94, 43.45], [-0.45, 3.13, 42.94], [-0.37, 8.75, 42.96], [-9.03, 8.46, 42.88], [-0.62, 0.97, 42.89], [-8.72, 3.59, 42.53], [-6.32, 0.57, 42.54], [-8.54, 5.75, 42.46], [-8.48, 0.86, 42.46], [-7.34, 1.05, 41.97], [-8.96, 4.68, 41.97], [-7.21, 1.71, 40.9], [-9.63, 4.72, 40.89], [-4.61, 2.07, 40.72], [-10.01, 2.07, 40.72], [-2.01, 2.43, 40.53], [-10.38, 9.94, 40.54], [-1.87, 3.09, 39.47], [-0.24, 9.96, 39.47], [-0.66, 8.9, 38.97], [-0.73, 3.27, 38.98], [-0.48, 0.54, 38.91], [-2.88, 3.57, 38.9], [-0.18, 6.19, 38.56], [-8.58, 3.18, 38.55], [-8.78, 1.02, 38.49], [-8.84, 5.9, 38.49], [-8.35, 2.08, 37.99], [-9.98, 5.72, 37.99], [-7.68, 2.05, 36.92], [-10.11, 5.05, 36.93], [-1.9, 9.96, 36.74], [-1.91, 4.7, 36.74], [-1.54, 2.06, 36.48], [-10.0, 9.6, 36.56], [-0.89, 2.08, 35.41], [-10.02, 8.94, 35.5], [-0.6, 3.17, 34.87], [-0.3, 8.68, 34.94], [-8.95, 8.55, 34.99], [-0.53, 1.01, 34.89], [-8.55, 3.62, 34.37], [-6.29, 0.6, 34.44], [-8.58, 5.78, 34.36], [-8.45, 0.7, 34.45], [-7.37, 0.86, 33.86], [-8.86, 4.7, 33.81], [-7.35, 1.32, 32.69], [-9.46, 4.69, 32.71], [-4.63, 2.04, 32.86], [-10.07, 2.01, 32.8], [-1.99, 1.87, 32.42], [-10.19, 9.97, 32.38], [-1.96, 2.77, 31.52], [-10.67, 9.94, 31.19], [-0.24, 8.85, 30.72], [-0.89, 3.35, 31.28], [-10.75, 0.48, 30.55], [-3.01, 3.06, 30.93]], "relaxed_positions_A": [[-4.5, 0.47, 6.94], [-6.3, 1.48, 8.21], [-4.5, 8.92, 8.22], [-6.31, 3.92, 8.69], [-6.3, 9.25, 9.82], [-4.5, 3.63, 10.27], [-6.3, 6.89, 10.4], [-4.5, 1.26, 11.0], [-4.5, 6.58, 11.99], [-6.3, 1.61, 12.59], [-4.5, 8.92, 12.7], [-6.3, 3.96, 13.25], [-6.3, 9.22, 14.29], [-4.5, 3.66, 14.84], [-6.3, 6.85, 14.9], [-4.5, 1.3, 15.45], [-4.5, 6.56, 16.5], [-6.3, 1.59, 17.05], [-4.5, 8.92, 17.11], [-6.3, 3.96, 17.66], [-6.3, 9.22, 18.7], [-4.5, 3.66, 19.25], [-6.3, 6.85, 19.31], [-4.5, 1.3, 19.86], [-4.5, 6.56, 20.91], [-6.3, 1.59, 21.46], [-4.5, 8.92, 21.52], [-6.3, 3.96, 22.06], [-6.3, 9.22, 23.11], [-4.5, 3.66, 23.66], [-6.3, 6.86, 23.73], [-4.51, 1.32, 24.37], [-4.51, 6.53, 25.3], [-6.3, 1.64, 25.97], [-4.52, 8.93, 25.97], [-6.32, 4.02, 26.49], [-6.33, 9.18, 27.57], [-4.53, 3.74, 28.14], [-6.33, 6.72, 27.93], [-4.51, 5.86, 29.23], [-0.89, 0.47, 6.94], [-2.69, 1.48, 8.21], [-0.9, 8.92, 8.22], [-2.7, 3.92, 8.69], [-2.7, 9.25, 9.82], [-0.9, 3.63, 10.27], [-2.7, 6.89, 10.4], [-0.89, 1.26, 11.0], [-0.9, 6.58, 11.99], [-2.69, 1.61, 12.59], [-0.9, 8.92, 12.7], [-2.7, 3.96, 13.25], [-2.7, 9.22, 14.29], [-0.9, 3.66, 14.84], [-2.7, 6.85, 14.9], [-0.9, 1.3, 15.45], [-0.9, 6.56, 16.5], [-2.7, 1.59, 17.05], [-0.9, 8.92, 17.11], [-2.7, 3.96, 17.66], [-2.7, 9.22, 18.7], [-0.9, 3.66, 19.25], [-2.7, 6.85, 19.31], [-0.9, 1.3, 19.86], [-0.9, 6.56, 20.91], [-2.7, 1.59, 21.46], [-0.9, 8.92, 21.52], [-2.7, 3.96, 22.06], [-2.7, 9.22, 23.11], [-0.9, 3.66, 23.66], [-2.71, 6.86, 23.73], [-0.91, 1.32, 24.37], [-0.91, 6.53, 25.32], [-2.71, 1.64, 25.98], [-0.92, 8.95, 25.97], [-2.71, 4.02, 26.5], [-2.71, 9.22, 27.55], [-0.9, 3.72, 28.09], [-2.7, 6.75, 27.94], [-0.87, 5.83, 29.24], [-8.1, 0.47, 6.94], [-9.9, 1.48, 8.21], [-8.1, 8.92, 8.22], [-9.91, 3.92, 8.69], [-9.9, 9.25, 9.82], [-8.11, 3.63, 10.27], [-9.9, 6.89, 10.4], [-8.1, 1.26, 11.0], [-8.1, 6.58, 11.99], [-9.9, 1.61, 12.59], [-8.1, 8.92, 12.7], [-9.91, 3.96, 13.25], [-9.91, 9.22, 14.29], [-8.1, 3.66, 14.84], [-9.91, 6.85, 14.9], [-8.1, 1.3, 15.45], [-8.1, 6.56, 16.5], [-9.91, 1.59, 17.05], [-8.1, 8.92, 17.11], [-9.91, 3.96, 17.66], [-9.91, 9.22, 18.7], [-8.1, 3.66, 19.25], [-9.91, 6.85, 19.31], [-8.1, 1.3, 19.86], [-8.1, 6.56, 20.91], [-9.91, 1.59, 21.46], [-8.1, 8.92, 21.52], [-9.91, 3.96, 22.06], [-9.91, 9.22, 23.11], [-8.11, 3.66, 23.66], [-9.92, 6.86, 23.74], [-8.1, 1.32, 24.37], [-8.11, 6.53, 25.31], [-9.92, 1.63, 25.96], [-8.1, 8.93, 25.95], [-9.92, 4.0, 26.46], [-9.89, 9.2, 27.55], [-8.13, 3.69, 28.09], [-9.92, 6.74, 27.84], [-8.18, 5.82, 29.22], [-3.74, 8.85, 50.41], [-0.8, 6.27, 50.22], [-3.33, 0.46, 50.2], [-2.93, 5.93, 49.94], [-1.86, 6.48, 49.63], [-3.79, 9.91, 49.78], [-1.85, 7.29, 48.64], [-4.33, 9.9, 48.61], [-9.96, 7.23, 48.37], [-4.49, 7.32, 48.35], [-7.26, 7.78, 48.39], [-5.12, 4.67, 48.33], [-7.24, 8.35, 47.27], [-5.67, 4.64, 47.2], [-5.87, 3.56, 46.63], [-6.16, 8.59, 46.7], [-6.01, 5.71, 46.65], [-8.32, 8.67, 46.71], [-5.63, 0.75, 46.26], [-3.24, 8.34, 46.19], [-3.2, 6.17, 46.21], [-3.47, 0.71, 46.15], [-2.89, 7.26, 45.68], [-4.58, 0.41, 45.68], [-2.21, 7.26, 44.62], [-4.65, 10.26, 44.62], [-7.25, 4.65, 44.44], [-7.25, 9.91, 44.44], [-6.88, 7.3, 44.26], [-4.45, 4.29, 44.26], [-6.22, 7.27, 43.19], [-4.58, 3.63, 43.19], [-5.79, 8.34, 42.69], [-5.72, 3.44, 42.7], [-3.57, 3.15, 42.62], [-5.96, 6.18, 42.63], [-3.26, 8.79, 42.27], [-0.86, 5.78, 42.28], [-3.08, 0.43, 42.21], [-3.02, 6.07, 42.21], [-1.88, 6.26, 41.71], [-3.5, 9.89, 41.71], [-1.75, 6.92, 40.65], [-4.17, 9.92, 40.63], [-9.95, 7.27, 40.46], [-4.55, 7.28, 40.46], [-7.35, 7.63, 40.28], [-4.91, 4.63, 40.29], [-7.22, 8.3, 39.21], [-5.59, 4.65, 39.21], [-6.01, 3.59, 38.71], [-6.07, 8.48, 38.72], [-5.83, 5.75, 38.66], [-8.23, 8.78, 38.64], [-5.53, 0.88, 38.3], [-3.12, 8.38, 38.29], [-3.31, 6.22, 38.23], [-3.38, 0.59, 38.23], [-2.89, 7.29, 37.73], [-4.52, 0.4, 37.73], [-2.21, 7.26, 36.66], [-4.65, 10.26, 36.67], [-7.25, 4.65, 36.48], [-7.25, 9.91, 36.48], [-6.91, 7.22, 36.34], [-4.49, 4.23, 36.32], [-6.14, 7.27, 35.35], [-4.54, 3.59, 35.24], [-5.76, 8.37, 34.91], [-5.65, 3.28, 34.75], [-3.48, 3.27, 34.66], [-5.77, 6.21, 34.8], [-3.05, 8.87, 34.3], [-0.7, 5.91, 34.23], [-3.25, 0.51, 34.34], [-2.86, 5.97, 34.22], [-1.77, 6.26, 33.68], [-3.42, 9.94, 33.76], [-1.75, 6.89, 32.6], [-3.99, 9.9, 32.64], [-9.8, 7.37, 32.52], [-4.58, 7.3, 32.68], [-7.24, 8.29, 32.54], [-4.76, 4.68, 32.44], [-7.12, 8.42, 31.29], [-5.96, 4.67, 32.02], [-6.48, 3.6, 31.66], [-5.97, 8.52, 30.8], [-6.58, 5.75, 31.95], [-8.14, 8.41, 30.57], [-9.14, 3.59, 50.41], [-6.2, 1.01, 50.22], [-8.74, 5.72, 50.2], [-8.33, 0.67, 49.94], [-7.26, 1.22, 49.63], [-9.19, 4.65, 49.78], [-7.26, 2.03, 48.64], [-9.73, 4.64, 48.61], [-4.56, 1.97, 48.37], [-9.9, 2.06, 48.35], [-1.86, 2.52, 48.39], [-10.52, 9.93, 48.33], [-1.84, 3.1, 47.27], [-0.27, 9.9, 47.2], [-0.47, 8.82, 46.63], [-0.75, 3.33, 46.7], [-0.6, 0.45, 46.65], [-2.91, 3.42, 46.71], [-0.22, 6.01, 46.26], [-8.65, 3.08, 46.19], [-8.6, 0.91, 46.21], [-8.87, 5.97, 46.15], [-8.29, 2.0, 45.68], [-9.98, 5.67, 45.68], [-7.62, 2.0, 44.62], [-10.05, 5.0, 44.62], [-1.84, 9.91, 44.44], [-1.85, 4.65, 44.44], [-1.48, 2.04, 44.26], [-9.85, 9.55, 44.26], [-0.81, 2.01, 43.19], [-9.98, 8.89, 43.19], [-0.39, 3.08, 42.69], [-0.31, 8.7, 42.7], [-8.97, 8.41, 42.62], [-0.56, 0.92, 42.63], [-8.66, 3.54, 42.27], [-6.27, 0.52, 42.28], [-8.49, 5.69, 42.21], [-8.42, 0.81, 42.21], [-7.28, 1.0, 41.71], [-8.91, 4.63, 41.71], [-7.15, 1.66, 40.65], [-9.58, 4.67, 40.63], [-4.55, 2.01, 40.46], [-9.95, 2.02, 40.46], [-1.95, 2.38, 40.28], [-10.32, 9.89, 40.29], [-1.81, 3.04, 39.21], [-0.18, 9.91, 39.21], [-0.61, 8.85, 38.71], [-0.67, 3.22, 38.72], [-0.43, 0.49, 38.66], [-2.82, 3.52, 38.64], [-0.13, 6.14, 38.3], [-8.53, 3.12, 38.29], [-8.72, 0.96, 38.23], [-8.78, 5.85, 38.23], [-8.29, 2.03, 37.73], [-9.92, 5.66, 37.73], [-7.62, 2.0, 36.66], [-10.05, 5.0, 36.67], [-1.84, 9.91, 36.48], [-1.85, 4.65, 36.48], [-1.49, 2.0, 36.26], [-9.93, 9.53, 36.35], [-0.81, 2.02, 35.21], [-9.96, 8.86, 35.29], [-0.51, 3.12, 34.68], [-0.25, 8.6, 34.75], [-8.9, 8.47, 34.77], [-0.43, 0.95, 34.7], [-8.46, 3.56, 34.25], [-6.2, 0.52, 34.24], [-8.53, 5.73, 34.25], [-8.36, 0.6, 34.27], [-7.28, 0.76, 33.66], [-8.8, 4.64, 33.7], [-7.28, 1.18, 32.48], [-9.41, 4.62, 32.61], [-4.57, 2.02, 32.58], [-9.95, 1.95, 32.58], [-1.9, 1.87, 32.28], [-10.13, 9.92, 32.25], [-1.86, 2.85, 31.46], [-10.67, 9.92, 31.09], [-0.26, 8.83, 30.62], [-0.78, 3.42, 31.26], [-10.77, 0.47, 30.48], [-2.91, 3.21, 30.9]], "largest_force_eV_per_A": 0.081}, "notes_on_the_results": {"warnings": ["The joined cell has rearranged, moving an atom of O in SrN₂O₆ by 1.5 Å, and another search could end elsewhere."]}, "run_times": ["structure search with the learned potential PET-MAD and D3 (300 atoms): 1,986 s on 16 vCPUs (AMD EPYC).", "r²SCAN+rVV10 potentials and edges of a bulk crystal in our DFT code, 2 runs (8 to 36 atoms): 6 s each on 16 vCPUs (AMD EPYC, Intel Xeon).", "HSE06 band edges of a bulk crystal in our DFT code (8 atoms): 6 s on 16 vCPUs (AMD EPYC).", "HSE06 band edges of a bulk crystal in our DFT code (36 atoms): 16 s on 60 vCPUs (AMD EPYC).", "r²SCAN+rVV10 relaxation of a slab in our DFT code, 3 runs (120 to 300 atoms): 234 to 3,504 s each on 16 vCPUs (AMD EPYC, Intel Xeon).", "r²SCAN+rVV10 single point of a slab in our DFT code, 3 runs (120 to 300 atoms): 41 to 233 s each on 16 vCPUs (AMD EPYC)."]}